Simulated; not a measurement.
{"series": "Local modes of an interstitial atom in wurtzite ZnO", "what_changes": "the atom, with its charge", "about": "These values are gathered from the members' own records, and the series may have further members that aren't given here. A pair of members is compared in the methods that have both. The methods disagree on it if two put it in opposite orders, each by more than any stated margin, and it's otherwise too close to tell if one is within that margin. Signs are counted likewise. A percentage is null where the mean size is within the margin. Agreement between methods doesn't show that they're right.", "quantities": [{"quantity": "the harmonic wavenumber of the highest local vibrational mode of the defect's light atoms and their neighbours, in cm⁻¹", "methods_and_checks": [{"for": ["H_i(+1)"], "about": "Plane-wave PAW DFT in VASP, by finite displacements, in cells of 64 to 224 sites. Each method relaxes the defect itself, on one fixed lattice. A mode counts as local only outside the host's phonon bands, so a defect with none may still vibrate faster than one whose mode lies in a gap between them. Another method's value is for the mode that is highest in r²SCAN, though it may not be that method's own highest. It's r²SCAN's value times their ratio, which may be from a smaller cell or fewer k-points. A small v is a vacancy. For modes of H, r²SCAN passed a check against 43 measured lines, mostly stretches, in Si, Ge, III–V and II–VI compounds and oxides. Taking the anharmonic fundamental where one is given, it was 3.3% off on average and 12% at worst, and its changes between defects in one host were 15% off, with the right sign in all 61 that were over 3%. Ten of those stretches have only a harmonic value, which was 5% too high on average. With the same anharmonic shifts, HSE06 was about 4% off (mostly too high), PBEsol 6% (mostly too low) and RPBE 3%."}, {"for": ["Li_i(+1)", "N_i(+1)", "N_i(0)", "O_i(+1)", "O_i(0)"], "about": "Plane-wave PAW DFT in VASP, by finite displacements, in cells of 64 to 224 sites. Each method relaxes the defect itself, on one fixed lattice. A mode counts as local only outside the host's phonon bands, so a defect with none may still vibrate faster than one whose mode lies in a gap between them. Another method's value is for the mode that is highest in r²SCAN, though it may not be that method's own highest. It's r²SCAN's value times their ratio, which may be from a smaller cell or fewer k-points. A small v is a vacancy. For modes of heavier atoms, r²SCAN passed a check against 45 measured lines in semiconductors, with none in an oxide. It found no mode for one. Its harmonic values of the rest were 2.0% off on average and 9% at worst, and its changes between defects in one host were 8% off, with the right sign in 269 of the 270 that were over 3%. HSE06 was about 2% off, and PBEsol and RPBE 3 to 4% too low."}], "members": [{"member": "H_i(+1)", "note": "In r²SCAN it lies 533% above the host's phonon bands. The light atom with the largest share is H (94%), which is nearest to O at 0.97 Å.", "r²SCAN": 3696.0, "HSE06": 3844.0, "PBEsol": 3539.0, "RPBE": 3627.0}, {"member": "Li_i(+1)", "note": "In r²SCAN no such mode was found."}, {"member": "N_i(+1)", "note": "In r²SCAN it lies 143% above the host's phonon bands. The light atom with the largest share is N (53%), which is nearest to O at 1.26 Å and Zn at 2.04 Å.", "r²SCAN": 1420.0, "HSE06": 1557.0, "PBEsol": 1391.0, "RPBE": 1381.0}, {"member": "N_i(0)", "note": "In r²SCAN it lies 89% above the host's phonon bands. The light atom with the largest share is N (55%), which is nearest to O at 1.37 Å and Zn at 1.93 Å.", "r²SCAN": 1102.0, "HSE06": 1196.0, "PBEsol": 1106.0, "RPBE": 1095.0}, {"member": "O_i(+1)", "note": "In r²SCAN it lies 74% above the host's phonon bands. The light atom with the largest share is O (49%), which is nearest to O at 1.36 Å and Zn at 2.02 Å. A small gap between its levels may soften it.", "r²SCAN": 1015.0, "HSE06": 1283.0, "RPBE": 907.0}, {"member": "O_i(0)", "note": "In r²SCAN it lies 60% above the host's phonon bands. The light atom with the largest share is O (49%), which is nearest to O at 1.47 Å and Zn at 1.94 Å.", "r²SCAN": 934.0, "HSE06": 1043.0, "PBEsol": 925.0, "RPBE": 910.0}], "agreement": {"margin": 10.0, "all methods": {"on_each_member's_sign": {"agree": 5, "disagree": 0}, "on_each_pair's_order": {"agree": 8, "disagree": 1, "too_close_to_tell": 1}}, "HSE06 against r²SCAN": {"on_each_member's_sign": {"agree": 5, "disagree": 0}, "on_each_pair's_order": {"agree": 9, "disagree": 1}, "mean_difference": 151.0, "mean_absolute_difference_as_percent_of_the_mean_size": 9.3, "mean_absolute_difference_in_changes_between_members_as_percent_of_their_mean_size": 6.5}, "RPBE against r²SCAN": {"on_each_member's_sign": {"agree": 5, "disagree": 0}, "on_each_pair's_order": {"agree": 9, "disagree": 0, "too_close_to_tell": 1}, "mean_difference": -49.4, "mean_absolute_difference_as_percent_of_the_mean_size": 3.0, "mean_absolute_difference_in_changes_between_members_as_percent_of_their_mean_size": 4.2}, "PBEsol against r²SCAN": {"on_each_member's_sign": {"agree": 4, "disagree": 0}, "on_each_pair's_order": {"agree": 6, "disagree": 0}, "mean_difference": -47.8, "mean_absolute_difference_as_percent_of_the_mean_size": 2.8, "mean_absolute_difference_in_changes_between_members_as_percent_of_their_mean_size": 5.8}}}]}